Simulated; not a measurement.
{"subject": "Segregation of Re to the (10-12)[1-210] symmetric tilt boundary of Ru (hcp)", "series": ["Guests at the (10-12)[1-210] symmetric tilt boundary of Ru (hcp), in which the guest changes", "Re at the grain boundaries of Ru (hcp), in which the boundary changes", "Re at the (10-12)[1-210] symmetric tilt boundary of hcp metals, in which the host changes"], "method": "Plane-wave PAW r²SCAN, at a cutoff of 450 eV, with no spin–orbit coupling, zero-point energy or entropy. The periodic cell has 128 sites and one guest for every 0.69 nm² of the boundary, 8.3 Å from its images. Its size is fixed, and its second boundary, whose atoms are held, is 12.7 Å away. The learned potential PET-MAD proposed forms at the boundary from 21 starts. r²SCAN relaxed 6 of those forms, mostly the likeliest to be lowest. The perfect crystal, in a cell of 96 sites, was searched likewise. The starts had the guest both on sites and in holes, and an atom that it replaces goes to the perfect crystal. A guest beside a vacancy wasn't tried, and a large one may lie lower there. Relaxations ran to 0.015 eV/Å, looser than the program's default, on 6 k-points with a Gaussian smearing of 0.25 eV. Each energy is a single point on 36 k-points, at a smearing of 0.15 eV, with a search for lower electronic states, extrapolated to no smearing. In those the program solves a few k-points and interpolates to the rest, which isn't its default, and the search's trials take a coarser mesh. The other cells' meshes are about as dense. The other methods are such single points on r²SCAN's lowest structures, scaled to their own volume of Ru: PBEsol (360 eV, lengths × 0.9954) and RPBE (360 eV, lengths × 1.0116). Neighbours are an element's atoms up to 1.25 times as far as its nearest. A segregation energy is a form's energy less that of the guest's lowest form in the perfect crystal, so a negative one means that the boundary binds it. Whether the guest would dissolve or precipitate isn't tested.", "known_errors": "In our tests on 14 cases in metals, twice the area moved the lowest segregation energy by 0.04 eV on average (6% of the mean size, and at most 0.20 eV), and the change in the work of separation by 0.05 eV on average (5% of the mean size, and at most 0.39 eV). Harder searches on other potentials found a form over 0.05 eV lower, in the bulk or at the boundary, in none of 40 random cases, and on the faces in 1 of 40.", "lab_check": "This sort missed its lab check, of segregation energies in metals. Differences between guests' enthalpies in one metal were off by 0.43 eV, or 139% of their measured size. The median of three of our higher-energy boundaries stood for a polycrystal. Ours is the lowest site's energy at 0 K, while a measurement is made hot, and averages over many sites.", "clean_boundary": {"method": "r²SCAN", "crystal": "hcp", "disorientation_deg": 84.59, "energy_J_m2": 0.97, "excess_volume_A": 0.09, "work_of_separation_J_m2": 5.69, "roomiest_hole_radius_A": 1.89, "roomiest_hole_radius_in_the_bulk_A": 1.89, "repeat_in_coincidence_cells": 1, "found_by": "A search of 2,447 trials on interatomic potentials, ranked by the learned PET-MAD, varied the grains' slide, the boundary's number of atoms and its repeat, at the crystal's composition. r²SCAN relaxed the lowest candidates, and this is the lowest of those that ended soundly, or the simplest that ties with it."}, "in_the_perfect_crystal": [{"form": "in place of Ru", "r²SCAN": {"site_without_the_guest": {"neighbours": "12 Ru at a mean 2.67 Å", "Voronoi_volume_A3": 13.5}, "guest_to_neighbours_A": {"Ru": [2.64, 2.64, 2.64, 2.64, 2.64, 2.64, 2.71, 2.71, 2.71, 2.71, 2.71, 2.71]}, "guest_Voronoi_volume_A3": 13.5, "largest_move_of_the_host_A": 0.01, "guest_Bader_charge_e": 0.35}}], "at_the_boundary": [{"form": "in place of Ru, 2.9 Å from the plane", "such_places_per_nm2": 11.68, "r²SCAN": {"site_without_the_guest": {"neighbours": "12 Ru at a mean 2.68 Å", "Voronoi_volume_A3": 13.6}, "guest_to_neighbours_A": {"Ru": [2.6, 2.6, 2.63, 2.63, 2.63, 2.64, 2.65, 2.71, 2.71, 2.75, 2.75, 2.91]}, "guest_Voronoi_volume_A3": 13.6, "largest_move_of_the_host_A": 0.03, "guest_Bader_charge_e": 0.34, "segregation_energy_eV": -0.05}}, {"form": "in place of Ru, 1.3 Å from the plane", "such_places_per_nm2": 11.68, "r²SCAN": {"site_without_the_guest": {"neighbours": "12 Ru at a mean 2.68 Å", "Voronoi_volume_A3": 13.6}, "guest_to_neighbours_A": {"Ru": [2.62, 2.64, 2.64, 2.65, 2.65, 2.66, 2.66, 2.71, 2.71, 2.71, 2.71, 2.82]}, "guest_Voronoi_volume_A3": 13.6, "largest_move_of_the_host_A": 0.02, "guest_Bader_charge_e": 0.34, "segregation_energy_eV": -0.05}}, {"form": "in place of Ru, on the plane (the tightest site)", "such_places_per_nm2": 5.84, "r²SCAN": {"site_without_the_guest": {"neighbours": "11 Ru at a mean 2.61 Å", "Voronoi_volume_A3": 12.9}, "guest_to_neighbours_A": {"Ru": [2.53, 2.53, 2.53, 2.53, 2.59, 2.64, 2.64, 2.64, 2.64, 2.73, 2.73]}, "guest_Voronoi_volume_A3": 13.0, "largest_move_of_the_host_A": 0.04, "guest_Bader_charge_e": 0.36, "segregation_energy_eV": -0.02}}, {"form": "in place of Ru, 3.4 Å from the plane", "such_places_per_nm2": 11.68, "r²SCAN": {"site_without_the_guest": {"neighbours": "12 Ru at a mean 2.68 Å", "Voronoi_volume_A3": 13.6}, "guest_to_neighbours_A": {"Ru": [2.63, 2.64, 2.64, 2.64, 2.67, 2.67, 2.7, 2.7, 2.71, 2.71, 2.73, 2.73]}, "guest_Voronoi_volume_A3": 13.6, "largest_move_of_the_host_A": 0.02, "guest_Bader_charge_e": 0.36, "segregation_energy_eV": -0.02}}, {"form": "in place of Ru, 1.9 Å from the plane", "such_places_per_nm2": 11.68, "r²SCAN": {"site_without_the_guest": {"neighbours": "12 Ru at a mean 2.69 Å", "Voronoi_volume_A3": 13.6}, "guest_to_neighbours_A": {"Ru": [2.53, 2.54, 2.59, 2.59, 2.6, 2.67, 2.67, 2.71, 2.71, 2.81, 2.91, 2.91]}, "guest_Voronoi_volume_A3": 13.6, "largest_move_of_the_host_A": 0.02, "guest_Bader_charge_e": 0.36, "segregation_energy_eV": -0.01}}, {"form": "in place of Ru, on the plane (the roomiest site)", "such_places_per_nm2": 5.84, "r²SCAN": {"site_without_the_guest": {"neighbours": "13 Ru at a mean 2.79 Å", "Voronoi_volume_A3": 14.8}, "guest_to_neighbours_A": {"Ru": [2.6, 2.67, 2.67, 2.67, 2.67, 2.69, 2.69, 2.92, 2.92, 2.92, 2.92, 2.93, 2.93]}, "guest_Voronoi_volume_A3": 14.7, "largest_move_of_the_host_A": 0.03, "guest_Bader_charge_e": 0.32, "segregation_energy_eV": 0.02}}], "lowest_form": {"segregation_energy_eV": {"r²SCAN": -0.05, "PBEsol": -0.05, "RPBE": -0.05}, "agreement": "In r²SCAN, PBEsol and RPBE the value is within 0.05 eV of zero."}, "structure": {"about": "The lowest form at the boundary, relaxed in r²SCAN, in Å, from the guest outwards. The boundary is normal to z.", "cell": [[5.408, 6.333, 0.0], [-5.408, 6.333, 0.0], [0.0, 0.0, 25.388]], "atoms": "Re 0.00 0.00 0.00; Ru -1.35 -2.00 0.97; Ru 1.35 -2.00 0.97; Ru 0.00 2.58 -0.52; Ru 1.35 0.82 -2.10; Ru -1.35 0.82 -2.10; Ru -1.36 1.60 1.61; Ru 1.36 1.60 1.61; Ru 2.71 0.00 0.00; Ru -2.71 0.00 0.00; Ru -1.35 -1.77 -1.62; Ru 1.35 -1.77 -1.62; Ru 0.00 -0.30 2.90; Ru 2.70 2.58 -0.53; Ru -2.70 2.58 -0.53; Ru 0.00 -3.76 -0.52; Ru 0.00 -0.89 -3.70; Ru -2.70 -0.29 2.93; Ru 2.71 -0.29 2.93; Ru 0.00 -2.89 2.92; Ru 0.00 2.83 -3.15; Ru 0.00 3.45 2.92; Ru 1.36 4.33 0.97; Ru -1.36 4.33 0.97; Ru 4.06 0.83 -2.11; Ru -4.06 0.83 -2.11; Ru 2.70 -0.90 -3.70; Ru -2.70 -0.90 -3.70; Ru 0.00 -3.49 -3.16; Ru -1.35 1.60 4.23; Ru 1.35 1.60 4.23; Ru -2.70 -2.88 2.93; Ru 2.70 -2.88 2.93; Ru -1.36 4.57 -1.62; Ru 1.36 4.57 -1.62; Ru 2.70 2.84 -3.16; Ru -2.70 2.84 -3.16; Ru 1.35 1.12 -4.75; Ru -1.35 1.12 -4.75; Ru 1.36 -4.74 1.61; Ru -1.35 -4.74 1.61; Ru 1.35 -2.00 4.87; Ru -1.35 -2.00 4.87; Ru 0.00 0.00 5.85; Ru 1.35 -2.63 -5.25; Ru -1.35 -2.63 -5.25; Ru 0.00 6.33 0.00; Ru 4.05 1.12 -4.75; Ru -4.06 1.12 -4.75; Ru 0.00 -0.63 -6.33; Ru 2.70 -0.01 5.84; Ru -2.70 -0.01 5.84; Ru -1.35 -4.73 4.23; Ru 1.35 -4.73 4.23; Ru 1.35 3.71 -5.25; Ru -1.35 3.71 -5.25; Ru 0.00 5.44 -3.70; Ru 1.35 4.33 4.87; Ru -1.35 4.33 4.87; Ru 0.00 6.04 2.92; Ru 0.00 2.58 6.36; Ru 2.70 -0.63 -6.33; Ru -2.71 -0.63 -6.33; Ru 0.00 1.95 -6.86; Ru 2.70 2.58 6.36; Ru -2.70 2.58 6.36; Ru 0.00 -3.76 6.36; Ru 2.70 1.95 -6.86; Ru -2.71 1.95 -6.86; Ru 1.35 -1.77 7.45; Ru -1.35 -1.77 7.45; Ru 1.35 0.83 7.94; Ru -1.35 0.83 7.94; Ru 0.00 -4.39 -6.86; Ru 1.35 -2.39 -7.82; Ru -1.35 -2.39 -7.82; Ru 0.00 5.70 -6.33; Ru 1.35 0.34 -8.47; Ru -1.35 0.34 -8.47; Ru 0.00 6.33 5.84; Ru 1.35 4.57 7.45; Ru -1.35 4.57 7.45; Ru 1.35 3.94 -7.82; Ru -1.35 3.94 -7.82; Ru 4.06 0.83 7.94; Ru -4.06 0.83 7.94; Ru 4.05 0.34 -8.47; Ru -4.06 0.34 -8.47; Ru 0.00 2.84 9.00; Ru 0.00 -0.90 9.54; Ru 0.00 -3.50 8.99; Ru 2.70 2.84 9.00; Ru -2.70 2.84 9.00; Ru 0.00 -1.51 -9.78; Ru 2.70 -0.89 9.54; Ru -2.71 -0.89 9.54; Ru 0.00 2.23 -9.78; Ru 2.70 -1.51 -9.78; Ru -2.71 -1.51 -9.78; Ru 2.70 2.23 -9.78; Ru -2.71 2.23 -9.78; Ru 0.00 -4.10 -9.78; Ru 1.35 1.12 10.59; Ru -1.35 1.12 10.59; Ru 0.00 4.82 -9.78; Ru 0.00 5.44 9.54; Ru 1.35 0.34 -11.09; Ru -1.35 0.34 -11.09; Ru 4.06 1.12 10.59; Ru -4.06 1.12 10.59; Ru 1.35 -2.62 11.08; Ru -1.35 -2.62 11.08; Ru -1.35 3.71 11.08; Ru 1.35 3.71 11.08; Ru 4.05 0.34 -11.09; Ru -4.06 0.34 -11.09; Ru 1.35 -2.39 -11.73; Ru -1.35 -2.39 -11.73; Ru 0.00 -0.63 12.17; Ru 1.35 3.94 -11.73; Ru -1.35 3.94 -11.73; Ru 2.70 -0.63 12.17; Ru -2.71 -0.63 12.17; Ru 0.00 1.95 12.69; Ru 2.70 1.95 12.69; Ru -2.71 1.95 12.69; Ru 0.00 -4.39 12.69; Ru 0.00 5.70 12.17"}, "run_times": ["relaxations with the learned potential PET-MAD, which propose the guest's sites, 2 runs (96 to 128 atoms): 116 to 228 s each on 16 vCPUs (AMD EPYC, Intel Xeon).", "r²SCAN relaxation, 12 runs (96 to 128 atoms): 79 to 1,922 s each on 8 vCPUs (AMD EPYC, Intel Xeon).", "r²SCAN single point, with a search for lower electronic states, in the DFT code, 2 runs (96 atoms): 659 to 2,669 s each on 8 vCPUs (AMD EPYC, Intel Xeon).", "PBEsol stresses of the perfect crystal, for its lattice, in the DFT code (2 atoms): 13 s on 16 vCPUs (AMD EPYC).", "PBEsol single point, with a search for lower electronic states, in the DFT code, 2 runs (96 atoms): 295 to 605 s each on 8 vCPUs (AMD EPYC, Intel Xeon).", "RPBE stresses of the perfect crystal, for its lattice, in the DFT code (2 atoms): 13 s on 16 vCPUs (AMD EPYC).", "RPBE single point, with a search for lower electronic states, in the DFT code, 2 runs (96 atoms): 255 to 512 s each on 8 vCPUs (AMD EPYC, AMD EPYC 9755).", "r²SCAN single point, with a search for lower electronic states, in the DFT code, 4 runs (128 atoms): 493 to 2,534 s each on 16 vCPUs (AMD EPYC, AMD EPYC 9755, Intel Xeon).", "r²SCAN single point, with a search for lower electronic states, in the DFT code, 3 runs (128 atoms): 40 s each on one H100.", "PBEsol single point, with a search for lower electronic states, in the DFT code (128 atoms): 25 s on one H100.", "PBEsol single point, with a search for lower electronic states, in the DFT code (128 atoms): 20 s on one H200.", "RPBE single point, with a search for lower electronic states, in the DFT code (128 atoms): 21 s on one H100.", "RPBE single point, with a search for lower electronic states, in the DFT code (128 atoms): 20 s on one H200."]}